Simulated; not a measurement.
{"formula": "Mn3C", "space_group": "P6_322", "property": "magnetic ground state among collinear orders", "method": {"name": "r²SCAN", "program": "dft", "known_error": "On metals of V to Ni other than oxides and halides in our tests, it told rightly whether a magnet has a net moment or is an antiferromagnet in 82 of 96, made strong magnets' net moments 14% too large on average, and gave moments to 13 of 22 that have no magnetic order. Its competing phases and elements may have used any of our builds. Put on one zero, their energies agreed within 0.13 meV per atom in nine of ten, but about one magnetic run in fifty ended in another state."}, "notes": ["The moments are spins alone, and a site's is that within a sphere whose radius is about 0.4 of its atom's shortest bond.", "Plain r²SCAN's moments in the antiferromagnetic metals that we tested were about right where the measured ones are large, but 1 to 2 μB too high where those are about 2 μB or less. Plain r²SCAN also gives moments, small or large, to many metals that have no magnetic order."], "caution": "Some of these results are doubtful; see the notes after them.", "values": {"magnetic_order": "antiferromagnetic", "kind_of_order_is_decided_in_this_method": true, "net_moment_μB_per_formula_unit": 0.0, "site_moments_μB": {"Mn": [2.9, -2.9], "C": [0.1, -0.1]}, "list_of_orders": [{"order": "the ground state's order (spins opposed in 2/3 of the bridged Mn–Mn pairs at 2.79 Å and 2/3 of the other Mn–Mn pairs at 2.80 Å)", "energy_meV_per_magnetic_atom": -40}, {"order": "spins opposed in half of the bridged Mn–Mn pairs at 2.79 Å and 2/3 of the other Mn–Mn pairs at 2.80 Å", "energy_meV_per_magnetic_atom": -29}, {"order": "spins opposed in 7/12 of the bridged Mn–Mn pairs at 2.79 Å and 2/3 of the other Mn–Mn pairs at 2.80 Å", "energy_meV_per_magnetic_atom": -18.8}, {"order": "parallel spins", "energy_meV_per_magnetic_atom": 0}]}, "structure": {"cell": {"a": 4.903, "c": 4.511}, "sites": [["Mn", "6g", 0.3278, 0, 0], ["C", "2c", "1/3", "2/3", 0.25]], "relaxed_in": "r²SCAN", "starting_structure": "a guess, made by putting other elements into another crystal's structure, and relaxing or resizing it with learned potentials"}, "ground_state": {"method": "r²SCAN", "program": "dft", "energy_above_hull_meV_per_atom": 60}, "notes_on_the_results": {"notes": ["By their coarse meshes of k-points, the list's energies can be several meV off.", "Spins are opposed in 2/3 of the Mn–Mn pairs at 2.77 Å and in 2/3 at 2.82 Å. The spins form alternating (100) layers, 1.5 Å apart.", "This is the lowest state found from 15 collinear starts. The list's distances and energies, per Mn, are from rougher runs with fewer k-points, on the structure relaxed from parallel spins. With the two compared states relaxed and with the full k-points, this state lies 67 meV per Mn below parallel spins. The list leaves out further states, from −17.9 up.", "In its magnetic order, a distortion strains the crystal by up to 1.7% and shifts atoms by up to 0.08 Å, which is averaged out in the structure that is given."]}}